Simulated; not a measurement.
{"formula": "La3Al4Ge6", "space_group": "P-3m1", "property": "orbital make-up of the electronic states", "method": {"name": "r²SCAN, with Löwdin's projections of the states", "program": "our DFT code", "known_error": "In our tests on 61 crystals, our DFT code and VASP agreed within 0.05 eV on a centre and 1 point on a share nine times in ten, but another choice of orbitals often changes a share by 10 to 60% of itself, and typically moves a centre by 0.1 eV, or by 0.3 for an early metal's d and 0.7 for a metal's p."}, "notes": ["Our DFT code projects the states on free atoms' orbitals, made orthogonal by Löwdin's method, and our own script averages over energy, so counts and shares are approximate.", "A shell's centre is the mean energy of the middle 80% of its filled states, over all its element's atoms, and its marks are the means around their 10% and 90% points. Its count includes its share of the bonds, so a formally empty shell has one too.", "Energies are from the Fermi level, and states are counted down to −12 eV, or −17 for La 5d, Al 3p, Ge 4s and Ge 4p. A shell may have gaps between its marks, so its centre is a mean and needn't be a level. Weight in a distant band can pull a mark far out, and the centre too.", "Densities of states are of both spins, and are converged to about 5%, except beside narrow peaks and in dips. Those at the Fermi level are averaged over about 0.1 eV, so beside a steep edge they take in its tail.", "The rest of the states lies in shells that aren't named, such as most elements' outer s, or in no orbital, as between the atoms. Most metals' empty p shells aren't projected on, so their neighbours' counts and shares take in part of that weight.", "The d shell of La is wide enough to take in part of the neighbours' states, so its weight in the filled states and at the Fermi level can be too high.", "The f shell of La is empty in the free atom, so its count is mixed in from other states, and its weight in the filled states and at the Fermi level depends much on the projection."], "structure": {"cell": {"a": 4.308, "c": 18.486}, "sites": [["La", "1a", 0, 0, 0], ["La", "2c", 0, 0, 0.3844], ["Al", "2d", "1/3", "2/3", 0.1385], ["Al", "2d", "1/3", "2/3", 0.7585], ["Ge", "2d", "1/3", "2/3", 0.2776], ["Ge", "2d", "1/3", "2/3", 0.5087], ["Ge", "2d", "1/3", "2/3", 0.8964]], "relaxed_in": "r²SCAN", "starting_structure": "a guess, made by putting other elements into another crystal's structure, and relaxing or resizing it with learned potentials"}, "values": {"filled_shells": {"La 5d": {"electrons_per_atom": 2.1, "centre_eV": -2.75, "lower_mark_eV": -8.0, "upper_mark_eV": -0.6}, "La 4f": {"electrons_per_atom": 0.2, "centre_eV": -1.83, "lower_mark_eV": -5.4, "upper_mark_eV": -0.2}, "Al 3p": {"electrons_per_atom": 1.8, "centre_eV": -4.78, "lower_mark_eV": -10.0, "upper_mark_eV": -1.8}, "Ge 4s": {"electrons_per_atom": 1.3, "centre_eV": -9.14, "lower_mark_eV": -11.2, "upper_mark_eV": -4.0}, "Ge 4p": {"electrons_per_atom": 3.0, "centre_eV": -3.37, "lower_mark_eV": -6.6, "upper_mark_eV": -1.4}}, "states_at_the_fermi_level_per_eV_per_atom": 0.36, "mean_states_per_eV_per_atom_in_ranges_from_the_fermi_level": {"−1.5 to 0 eV": 0.26, "−0.3 to 0 eV": 0.26, "0 to 0.3 eV": 0.41, "0 to 1.5 eV": 0.63}, "shares_at_the_fermi_level_percent": {"La 5d": 35, "Ge 4p": 19, "Al 3p": 14, "La 4f": 8, "Ge 4s": 7, "the rest": 16}, "states_at_the_fermi_level_per_eV_per_atom_of_its_element": {"La 5d": 0.55, "La 4f": 0.13, "Al 3p": 0.17, "Ge 4s": 0.059, "Ge 4p": 0.15}}, "ground_state": {"method": "r²SCAN", "program": "our DFT code", "energy_above_hull_meV_per_atom": 3, "magnetic_order": "none"}, "notes_on_the_results": {"notes": ["Within 1.5 eV of the Fermi level the density of states, per eV and atom and averaged over about 0.1 eV, is highest (1.18) at the upper end of that range. Within 1.5 eV of the Fermi level it is lowest (0.18) at −0.30 eV."]}, "run_times": {"this_property": ["Our DFT code, r²SCAN single point with density of states (13 atoms, 300 k-points, 1,296-point k-mesh for the density of states): 26 s on 16 vCPUs (AMD EPYC)."]}}